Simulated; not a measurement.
{"series": "The 180° wall on (100), with the tetragonal pattern reversed and the polar layers in register, moving so that the threefold oxygens pass through the cations' plane, into the next tetrahedron along c, in bulk HfO₂ that is strained across its polar axis", "what_changes": "the strain along a", "about": "These values are gathered from the members' own records, and the series may have further members that aren't given here. A pair of members is compared in the methods that have both. The methods disagree on it if two put it in opposite orders, each by more than any stated margin, and it's otherwise too close to tell if one is within that margin. Signs are counted likewise. A percentage is null where the mean size is within the margin. Agreement between methods doesn't show that they're right.", "quantities": [{"quantity": "the wall's energy, in mJ/m²", "methods_and_checks": ["Plane-wave PAW DFT at 0 K in the DFT code. r²SCAN+rVV10, r²SCAN and PBEsol each have their own structures, and the LDA and HSE06 are single points on the first's, scaled to their own lattices. No directly measured wall energy was found to check these against."], "members": [{"member": "0%", "r²SCAN+rVV10": 268.1, "r²SCAN": 290.7, "PBEsol": 262.4, "LDA": 260.6, "HSE06": 314.1}, {"member": "+1.5%", "r²SCAN+rVV10": 296.1, "r²SCAN": 322.7, "PBEsol": 288.5, "LDA": 281.6, "HSE06": 346.2}, {"member": "+3%", "r²SCAN+rVV10": 328.1, "r²SCAN": 359.8, "PBEsol": 317.6, "LDA": 301.0, "HSE06": 381.8}], "agreement": {"margin": 2.0, "all methods": {"on_each_member's_sign": {"agree": 3, "disagree": 0}, "on_each_pair's_order": {"agree": 3, "disagree": 0}}, "r²SCAN against r²SCAN+rVV10": {"on_each_member's_sign": {"agree": 3, "disagree": 0}, "on_each_pair's_order": {"agree": 3, "disagree": 0}, "mean_difference": 27.0, "mean_absolute_difference_as_percent_of_the_mean_size": 9.1, "mean_absolute_difference_in_changes_between_members_as_percent_of_their_mean_size": 15.2}, "PBEsol against r²SCAN+rVV10": {"on_each_member's_sign": {"agree": 3, "disagree": 0}, "on_each_pair's_order": {"agree": 3, "disagree": 0}, "mean_difference": -7.93, "mean_absolute_difference_as_percent_of_the_mean_size": 2.7, "mean_absolute_difference_in_changes_between_members_as_percent_of_their_mean_size": 8.0}, "LDA against r²SCAN+rVV10": {"on_each_member's_sign": {"agree": 3, "disagree": 0}, "on_each_pair's_order": {"agree": 3, "disagree": 0}, "mean_difference": -16.4, "mean_absolute_difference_as_percent_of_the_mean_size": 5.5, "mean_absolute_difference_in_changes_between_members_as_percent_of_their_mean_size": 32.7}, "HSE06 against r²SCAN+rVV10": {"on_each_member's_sign": {"agree": 3, "disagree": 0}, "on_each_pair's_order": {"agree": 3, "disagree": 0}, "mean_difference": 49.9, "mean_absolute_difference_as_percent_of_the_mean_size": 16.8, "mean_absolute_difference_in_changes_between_members_as_percent_of_their_mean_size": 12.8}}}, {"quantity": "the barrier to one step of the whole wall, in mJ/m²", "methods_and_checks": ["Plane-wave PAW DFT at 0 K in the DFT code. r²SCAN+rVV10, r²SCAN and PBEsol each have their own structures, and the LDA and HSE06 are single points on the first's, scaled to their own lattices. These barriers are for a periodic cell, and none has been checked against a measurement. In AlN eight defects' effects on one changed by 100% of their mean size, on average, in a cell of twice the area."], "members": [{"member": "0%", "r²SCAN+rVV10": 30.5, "r²SCAN": 28.5, "PBEsol": 32.7, "LDA": 39.4, "HSE06": 31.8}, {"member": "+1.5%", "r²SCAN+rVV10": 28.3, "r²SCAN": 27.1, "PBEsol": 30.2, "LDA": 36.4, "HSE06": 28.4}, {"member": "+3%", "r²SCAN+rVV10": 27.1, "r²SCAN": 27.5, "PBEsol": 29.8, "LDA": 33.8, "HSE06": 29.5}], "agreement": {"margin": 2.0, "all methods": {"on_each_member's_sign": {"agree": 3, "disagree": 0}, "on_each_pair's_order": {"agree": 0, "disagree": 0, "too_close_to_tell": 3}}, "r²SCAN against r²SCAN+rVV10": {"on_each_member's_sign": {"agree": 3, "disagree": 0}, "on_each_pair's_order": {"agree": 0, "disagree": 0, "too_close_to_tell": 3}, "mean_difference": -0.933, "mean_absolute_difference_as_percent_of_the_mean_size": 4.2, "mean_absolute_difference_in_changes_between_members_as_percent_of_their_mean_size": 70.6}, "PBEsol against r²SCAN+rVV10": {"on_each_member's_sign": {"agree": 3, "disagree": 0}, "on_each_pair's_order": {"agree": 2, "disagree": 0, "too_close_to_tell": 1}, "mean_difference": 2.27, "mean_absolute_difference_as_percent_of_the_mean_size": 7.9, "mean_absolute_difference_in_changes_between_members_as_percent_of_their_mean_size": 23.5}, "LDA against r²SCAN+rVV10": {"on_each_member's_sign": {"agree": 3, "disagree": 0}, "on_each_pair's_order": {"agree": 2, "disagree": 0, "too_close_to_tell": 1}, "mean_difference": 7.9, "mean_absolute_difference_as_percent_of_the_mean_size": 27.6, "mean_absolute_difference_in_changes_between_members_as_percent_of_their_mean_size": 64.7}, "HSE06 against r²SCAN+rVV10": {"on_each_member's_sign": {"agree": 3, "disagree": 0}, "on_each_pair's_order": {"agree": 2, "disagree": 0, "too_close_to_tell": 1}, "mean_difference": 1.27, "mean_absolute_difference_as_percent_of_the_mean_size": 4.4, "mean_absolute_difference_in_changes_between_members_as_percent_of_their_mean_size": 67.6}}}]}